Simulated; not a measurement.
{"formula": "Mn9S8", "space_group": "Fm-3m", "property": "altermagnetism and spin splitting", "method": {"name": "r²SCAN", "program": "dft", "known_error": "Its classing of a given order agreed with a second analysis for all 137 antiferromagnets in our tests, so it is as sure as the calculated order and structure."}, "notes": ["The remaining notes are on the crystal's structure and ground state.", "r²SCAN can give a metal moments that are too large, or that the real one lacks, and can choose the wrong order.", "r²SCAN's large moments on Mn made several metals' volumes over 5% too large in our tests."], "caution": "The crystal's structure or ground state is in some doubt; see the notes after the results.", "values": {"is_altermagnet": false, "largest_spin_moment_within_a_sphere_μB": 4.42}, "structure": {"cell": {"a": 10.961}, "sites": [["Mn", "4a", 0, 0, 0], ["Mn", "32f", 0.3726, 0.3726, 0.3726], ["S", "8c", 0.25, 0.25, 0.25], ["S", "24e", 0.2451, 0, 0]], "relaxed_in": "r²SCAN", "starting_structure": "a guess, made by putting other elements into another crystal's structure, and relaxing or resizing it with learned potentials"}, "ground_state": {"method": "r²SCAN", "program": "dft", "energy_above_hull_meV_per_atom": 136, "magnetic_order": "antiferromagnetic"}, "notes_on_the_results": {"notes": ["In the calculated order, spins are opposed in all of the Mn2–Mn2 pairs at 2.79 Å and in 2/3 at 3.80 Å. An element's sites are numbered as they come in the structure. The real crystal's pattern can be another.", "It isn't an altermagnet, since a translation takes one spin's atoms to the other's, which makes the two spins' bands the same at every k-point. None of the orders that were searched is one.", "The remaining notes are on the crystal's structure and ground state.", "Learned potentials relaxed some other structures of this formula and put them higher, and DFT didn't calculate them, so one may still be lower.", "In its magnetic order, a distortion strains the crystal by up to 0.4% and shifts atoms by up to 0.02 Å, which is averaged out in the structure that is given."]}}